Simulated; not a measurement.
{"material": "P-3m1 Ac₂O₃(0001) on P-3m1 CaCd₂Sb₂(0001)", "family": "junctions of semiconductors and insulators", "design": {"substrate": "CaCd2Sb2", "film": "Ac2O3", "fit": 1}, "method": "One abrupt interface between two stoichiometric slabs in vacuum, at 0 K, with the film strained to the substrate. Indices are on the axes of each space group's standard setting. Each crystal was relaxed beforehand in r²SCAN+rVV10 in VASP. The learned potential PET-MAD ranked its faces and endings, and with D3 chose the arrangement, and but for magnetic metals and some other magnets set the film's thinning and inner displacements and each slab's far face, which DFT holds as they are. r²SCAN+rVV10 in our DFT code (PAW, 480 eV, dipole correction) relaxed up to 6 Å on each side of the interface, and the same atoms of each slab alone, for up to three pairs of endings. The values are those of the pair with the highest work of separation less the cost of its two cuts, which is the potential's less what the bare slabs gain in DFT. Band edges are those of the unstrained bulk crystals in HSE06, plus any spin–orbit shift from r²SCAN in VASP, lined up by the atoms' potentials in each slab's middle, and followed to the interface along any field there.", "check_against_measurements": {"summary": "The valence offsets were compared with published measurements on 103 pairs, whatever face was measured, and the conduction offsets on 40, many of them derived from measured gaps. They were 0.91 and 0.93 eV off (root mean square). Half of the valence offsets were within 0.38 eV, but 19 missed by over 1 eV, and the worst by 3.9 eV. Sorted afterwards, those with a face that is said to be made neutral by a partly filled plane, or with a warning of a field, did no better than predicting no change, and those with a gap of over 6 eV were about 1.2 eV off. The work and the dipole are unchecked. About a fifth of the library was added after this comparison: most of its magnets, ordered alloys and semimetals, every crystal of over 24 atoms, and those with Pr, Nd or a noble gas.", "properties": {"valence offset": {"bar": "missed, with a mean error in a change of 0.92 eV, against a bar of 0.35 and 1.76 for predicting no change", "least_change_taken_as_resolved": "0.95 eV"}, "conduction offset": {"bar": "missed, with a mean error in a change of 0.70 eV, against a bar of 0.35 and 1.42 for predicting no change", "least_change_taken_as_resolved": "0.95 eV"}}}, "warnings": ["Nothing tests how far the two crystals would react in time, or whether this interface could be grown. Other faces, endings or oxygen contents can give very different values."], "substrate": {"formula": "CaCd2Sb2", "space_group": "P-3m1", "lattice_lengths_A": [4.666, 4.666, 7.579], "face": "(0001)", "cells_in_the_ending": 1, "outer_planes_before_relaxing": "Cd, Sb at 1.0 Å, Ca at 2.8 Å", "on_the_relaxed_bare_face": "each element's outermost atom lies at a depth of 0.0 Å for Cd, 0.6 Å for Sb and 2.5 Å for Ca", "hse06_gap_eV": 0.58, "r2scan_rvv10_gap_without_spin_orbit_coupling_eV": 0.54, "spin_orbit_coupling_included": true, "bare_ionisation_energy_eV": 4.01, "bare_electron_affinity_eV": 3.43}, "film": {"formula": "Ac2O3", "space_group": "P-3m1", "lattice_lengths_A": [4.085, 4.085, 6.266], "face": "(0001)", "cells_in_the_ending": 1, "outer_planes_before_relaxing": "O, Ac at 0.7 Å, O at 2.2 Å", "on_the_relaxed_bare_face": "each element's outermost atom lies at a depth of 0.0 Å for O and 0.6 Å for Ac", "note": "The lattice lengths are the unstrained crystal's, and the bare levels the strained film's.", "hse06_gap_eV": 4.88, "r2scan_rvv10_gap_without_spin_orbit_coupling_eV": 4.04, "spin_orbit_coupling_included": true, "bare_ionisation_energy_eV": 5.93, "bare_electron_affinity_eV": 1.05}, "fit": "4 cells of Ac₂O₃(0001) on 3 of CaCd₂Sb₂(0001), with [2-1-10] along [1-100], in 56.6 Å² and 105 atoms; the film is strained by −1.1% and −1.1% in the plane and +1.4% along its normal", "values": {"valence_offset_eV": -2.5, "conduction_offset_eV": 1.81, "work_of_separation_J_per_m2": 0.56, "shortest_distance_across_A": 2.21, "interface_dipole_eV": -0.58, "alignment": "straddling (type I), with the lower conduction edge in CaCd₂Sb₂ and the higher valence edge in CaCd₂Sb₂"}, "standard_errors": {}, "definitions": {"valence_offset_eV": "The film's valence edge less the substrate's.", "conduction_offset_eV": "The film's conduction edge less the substrate's.", "work_of_separation_J_per_m2": "The energy to part the interface into two relaxed slabs, with the film still strained.", "shortest_distance_across_A": "The shortest distance between an atom of the substrate and one of the film.", "interface_dipole_eV": "How far joining raises the film's levels against the substrate's, from where a common vacuum level puts them."}, "search": ["the learned potential PET-MAD, with D3's dispersion, relaxed 32 placings, and has a work of separation of 1.09 J/m² for this one", "CaCd₂Sb₂ ends, before relaxing and in one cell of its face, in Cd, Sb at 1.0 Å, Ca at 2.8 Å", "Ac₂O₃ ends, before relaxing and in one cell of its face, in O, Ac at 0.7 Å, O at 2.2 Å"], "other_endings": [], "bonding": "shortest distance across 2.21 Å (O–Cd, the film's atom first); contacts within 1.17 times their covalent radii and 0.7 Å of both atoms' shortest: O–Cd 1.8 per nm² at 2.21 Å, Ac–Cd 7.1 per nm² at 3.78–4.19 Å", "structure": {"cell_A": [[0.0, 8.081, 0.0], [-6.999, -4.041, 0.0], [0.0, 0.0, 53.76]], "symbols": "Cd Sb Ca Sb Cd Cd Sb Ca Sb Cd Cd Sb Ca Sb Cd Cd Sb Ca Sb Cd Cd Sb Ca Sb Cd Cd Sb Ca Sb Cd Cd Sb Ca Sb Cd Cd Sb Ca Sb Cd Cd Sb Ca Sb Cd O Ac O Ac O O Ac O Ac O O Ac O Ac O O Ac O Ac O O Ac O Ac O O Ac O Ac O O Ac O Ac O O Ac O Ac O O Ac O Ac O O Ac O Ac O O Ac O Ac O O Ac O Ac O", "substrate_atoms": 45, "positions_from_the_learned_potential_A": [[-2.33, 1.35, 7.26], [-4.67, 2.7, 7.8], [-4.67, 0.0, 9.76], [-2.33, 1.35, 11.53], [-4.67, 2.69, 12.55], [-2.33, 1.35, 14.51], [-4.67, 2.69, 15.53], [-4.67, -0.0, 17.32], [-2.33, 1.35, 19.11], [-4.67, 2.69, 20.13], [-2.33, 1.35, 22.09], [-4.67, 2.7, 23.13], [-4.44, 0.07, 24.87], [-2.25, 1.42, 27.06], [-4.67, 2.69, 27.0], [-4.67, -2.69, 7.26], [-0.0, 2.7, 7.8], [-7.0, 4.04, 9.76], [-4.67, -2.69, 11.53], [-0.0, 2.69, 12.55], [-4.67, -2.69, 14.51], [-0.0, 2.69, 15.53], [0.0, 0.0, 17.32], [-4.67, -2.69, 19.11], [-0.0, 2.69, 20.13], [-4.67, -2.69, 22.09], [-0.0, 2.69, 23.14], [-0.05, 7.85, 24.86], [-4.76, -2.64, 27.03], [-0.0, 2.69, 26.01], [-0.0, 5.39, 7.26], [-2.34, -1.34, 7.8], [-2.33, 4.04, 9.76], [-0.0, 5.39, 11.53], [-2.33, 6.73, 12.55], [-0.0, 5.39, 14.51], [-2.33, 6.73, 15.53], [-2.33, 4.04, 17.32], [-0.0, 5.39, 19.11], [-2.33, 6.73, 20.13], [-0.0, 5.39, 22.09], [-2.34, -1.34, 23.07], [-2.51, 4.2, 24.86], [-6.98, 1.22, 27.06], [-2.32, 6.73, 27.31], [-6.96, -1.41, 46.5], [-5.79, 4.66, 45.96], [-1.12, 0.61, 44.37], [-6.96, -1.42, 42.91], [-5.79, 4.65, 42.18], [-6.95, -1.41, 40.42], [-5.79, 4.65, 39.71], [-1.12, 0.61, 38.15], [-6.96, -1.42, 36.59], [-5.79, 4.65, 35.88], [-6.96, -1.42, 34.08], [-5.79, 4.63, 33.31], [-1.31, 0.36, 31.98], [-6.97, -1.42, 29.83], [-5.88, 4.68, 30.39], [-6.96, 2.63, 46.5], [-5.79, 0.61, 45.96], [-1.12, 4.66, 44.37], [-6.96, 2.62, 42.91], [-5.79, 0.61, 42.18], [-6.95, 2.63, 40.42], [-5.79, 0.61, 39.71], [-1.12, 4.65, 38.15], [-6.96, 2.63, 36.59], [-5.79, 0.61, 35.88], [-6.88, 2.62, 34.18], [-5.79, 0.61, 33.32], [-1.23, 4.96, 31.98], [-0.01, 6.61, 30.44], [-5.78, 0.49, 30.38], [-3.46, 0.61, 46.5], [-2.29, 6.68, 45.96], [-4.62, -1.41, 44.37], [-3.46, 0.6, 42.91], [-2.29, 6.67, 42.18], [-3.46, 0.61, 40.42], [-2.29, 6.67, 39.71], [-4.62, -1.41, 38.15], [-3.46, 0.61, 36.59], [-2.29, 6.67, 35.88], [-3.5, 0.68, 34.17], [-2.3, 6.67, 33.45], [-4.31, -1.46, 31.97], [-3.39, 0.61, 30.44], [-2.29, 6.7, 29.58], [-3.46, 4.65, 46.5], [-2.29, 2.64, 45.96], [-4.62, 2.63, 44.37], [-3.46, 4.64, 42.91], [-2.29, 2.63, 42.18], [-3.46, 4.65, 40.42], [-2.29, 2.63, 39.71], [-4.62, 2.63, 38.15], [-3.46, 4.65, 36.59], [-2.29, 2.63, 35.88], [-3.5, 4.58, 34.17], [-2.31, 2.63, 33.31], [-4.65, 2.61, 32.03], [-3.49, 4.74, 30.41], [-2.21, 2.71, 30.46]], "relaxed_positions_A": [[-2.33, 1.35, 7.26], [-4.67, 2.7, 7.8], [-4.67, 0.0, 9.76], [-2.33, 1.35, 11.53], [-4.67, 2.69, 12.55], [-2.33, 1.35, 14.51], [-4.67, 2.69, 15.53], [-4.67, 0.0, 17.32], [-2.33, 1.35, 19.11], [-4.67, 2.69, 20.13], [-2.33, 1.35, 22.09], [-4.66, 2.69, 23.09], [-4.61, -0.01, 24.87], [-2.35, 1.29, 26.8], [-4.66, 2.69, 27.34], [-4.67, -2.69, 7.26], [-0.0, 2.7, 7.8], [-7.0, 4.04, 9.76], [-4.67, -2.69, 11.53], [0.0, 2.69, 12.55], [-4.67, -2.69, 14.51], [0.0, 2.69, 15.53], [0.0, 0.0, 17.32], [-4.67, -2.69, 19.11], [0.0, 2.69, 20.13], [-4.67, -2.69, 22.09], [0.01, 2.69, 23.12], [-0.02, 8.05, 24.87], [-4.61, -2.69, 26.78], [0.01, 2.7, 27.11], [-0.0, 5.39, 7.26], [-2.34, -1.34, 7.8], [-2.33, 4.04, 9.76], [0.0, 5.39, 11.53], [-2.33, 6.73, 12.55], [0.0, 5.39, 14.51], [-2.33, 6.73, 15.53], [-2.33, 4.04, 17.32], [0.0, 5.39, 19.11], [-2.33, 6.73, 20.13], [0.0, 5.39, 22.09], [-2.33, -1.35, 23.07], [-2.35, 4.08, 24.88], [-7.02, 1.39, 26.76], [-2.32, 6.71, 27.72], [-6.96, -1.42, 47.04], [-5.8, 4.65, 46.5], [-1.13, 0.61, 44.91], [-6.96, -1.42, 43.45], [-5.79, 4.64, 42.72], [-6.96, -1.42, 40.96], [-5.79, 4.64, 40.24], [-1.12, 0.6, 38.69], [-6.96, -1.42, 37.13], [-5.8, 4.64, 36.42], [-6.96, -1.42, 34.52], [-5.78, 4.61, 33.88], [-1.21, 0.51, 32.33], [-6.96, -1.43, 30.89], [-5.84, 4.61, 30.3], [-6.96, 2.63, 47.04], [-5.8, 0.61, 46.5], [-1.13, 4.65, 44.91], [-6.96, 2.62, 43.45], [-5.79, 0.6, 42.72], [-6.96, 2.62, 40.96], [-5.79, 0.6, 40.24], [-1.12, 4.64, 38.69], [-6.96, 2.62, 37.13], [-5.8, 0.6, 36.42], [-6.94, 2.62, 34.62], [-5.78, 0.62, 33.88], [-1.16, 4.76, 32.33], [0.03, 6.61, 30.76], [-5.76, 0.55, 30.29], [-3.46, 0.61, 47.04], [-2.3, 6.67, 46.5], [-4.63, -1.41, 44.91], [-3.46, 0.6, 43.45], [-2.29, 6.66, 42.72], [-3.46, 0.6, 40.96], [-2.29, 6.66, 40.24], [-4.62, -1.42, 38.69], [-3.46, 0.6, 37.13], [-2.3, 6.66, 36.42], [-3.47, 0.62, 34.62], [-2.29, 6.66, 33.89], [-4.51, -1.45, 32.33], [-3.43, 0.62, 30.77], [-2.3, 6.67, 29.93], [-3.46, 4.65, 47.04], [-2.3, 2.63, 46.5], [-4.63, 2.63, 44.91], [-3.46, 4.64, 43.45], [-2.29, 2.62, 42.72], [-3.46, 4.64, 40.96], [-2.29, 2.62, 40.24], [-4.62, 2.62, 38.69], [-3.46, 4.64, 37.13], [-2.3, 2.62, 36.42], [-3.47, 4.62, 34.62], [-2.32, 2.62, 33.88], [-4.63, 2.61, 32.4], [-3.49, 4.67, 30.77], [-2.28, 2.68, 30.32]], "largest_force_eV_per_A": 0.077}, "run_times": ["structure search with the learned potential PET-MAD and D3 (105 atoms): 131 s on 16 vCPUs (AMD EPYC).", "r²SCAN+rVV10 potentials and edges of a bulk crystal in our DFT code (5 atoms): 4 s on 16 vCPUs (AMD EPYC).", "HSE06 band edges of a bulk crystal in our DFT code (5 atoms): 7 s on 16 vCPUs (AMD EPYC).", "r²SCAN+rVV10 potentials and edges of a bulk crystal in our DFT code (5 atoms): 3 s on 16 vCPUs (AMD EPYC).", "HSE06 band edges of a bulk crystal in our DFT code (5 atoms): 62 s on 16 vCPUs (AMD EPYC).", "r²SCAN+rVV10 relaxation of a slab in our DFT code, 2 runs (60 to 105 atoms): 357 to 2,967 s each on 16 vCPUs (AMD EPYC, Intel Xeon).", "r²SCAN+rVV10 single point of a slab in our DFT code, 2 runs (60 to 105 atoms): 179 to 2,771 s each on 16 vCPUs (Intel Xeon).", "r²SCAN+rVV10 relaxation of a slab in our DFT code (45 atoms): 41 s on 16 vCPUs (AMD EPYC).", "r²SCAN+rVV10 single point of a slab in our DFT code (45 atoms): 94 s on 16 vCPUs (Intel Xeon)."]}